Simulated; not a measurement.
{"formula": "YSiF7", "space_group": "P2_1", "property": "electric field gradients and quadrupole couplings", "method": {"name": "r²SCAN", "program": "dft", "known_error": "In our tests on 74 crystals, 83 quadrupole couplings of various elements lay typically 10% from the measured ones, and within 25% four times in five, though small ones can be far off."}, "notes": ["The gradients are for atoms at rest. Vzz is the tensor's principal value of largest size. A site's number counts its element's sites in the structure's order.", "The remaining notes are on the crystal's structure and ground state.", "The gap of a halide in r²SCAN is typically 25 to 35% too narrow, by our tests."], "caution": "Some of these results are doubtful; see the notes after them.", "values": {"sites": {"Y": {"Vzz_1e21_V_per_m2": -5.99, "asymmetry": 0.75}, "Si": {"Vzz_1e21_V_per_m2": 0.45, "asymmetry": 0.52}, "F1": {"Vzz_1e21_V_per_m2": 14.4, "asymmetry": 0.07, "Vzz_axis": "towards a neighbouring Si"}, "F2": {"Vzz_1e21_V_per_m2": 13.7, "asymmetry": 0.04, "Vzz_axis": "towards a neighbouring Si"}, "F3": {"Vzz_1e21_V_per_m2": 5.24, "asymmetry": 0.8, "Vzz_axis": "at 32° to its shortest bond (to Y)"}, "F4": {"Vzz_1e21_V_per_m2": 14.7, "asymmetry": 0.05, "Vzz_axis": "towards a neighbouring Si"}, "F5": {"Vzz_1e21_V_per_m2": 13.8, "asymmetry": 0.06, "Vzz_axis": "along c (towards a neighbouring Si)"}, "F6": {"Vzz_1e21_V_per_m2": 14.4, "asymmetry": 0.07, "Vzz_axis": "towards a neighbouring Si"}, "F7": {"Vzz_1e21_V_per_m2": 13.9, "asymmetry": 0.08, "Vzz_axis": "towards a neighbouring Si"}}}, "structure": {"cell": {"a": 5.729, "b": 5.166, "c": 7.67, "beta": 101.69}, "sites": [["Y", "2a", 0.1661, 0, 0.1877], ["Si", "2a", 0.3053, 0.0175, 0.7191], ["F", "2a", 0.0842, 0.7999, 0.7123], ["F", "2a", 0.105, 0.263, 0.7017], ["F", "2a", 0.0969, 0.6333, 0.0365], ["F", "2a", 0.2646, 0.0054, 0.4958], ["F", "2a", 0.3514, 0.0349, 0.9439], ["F", "2a", 0.485, 0.281, 0.2628], ["F", "2a", 0.48, 0.7413, 0.2801]], "relaxed_in": "r²SCAN", "starting_structure": "a guess, made by putting other elements into another crystal's structure, and relaxing or resizing it with learned potentials"}, "ground_state": {"method": "r²SCAN", "program": "dft", "energy_above_hull_meV_per_atom": 10, "magnetic_order": "none"}, "notes_on_the_results": {"notes": ["By Löwdin's projections, F1's p orbital along the axis of Vzz holds 1.77 electrons, and the two across it 1.94 each on average; F4's p orbital along the axis of Vzz holds 1.76 electrons, and the two across it 1.94 each on average; F6's p orbital along the axis of Vzz holds 1.76 electrons, and the two across it 1.94 each on average. These counts move charge from anions to cations, so they compare only between sites with like neighbours, and to about 0.03 electron. In our tests an imbalance of under 0.2 electron followed the gradient poorly.", "Where the asymmetry is near 1, Vzz's sign and axis say little.", "The remaining notes are on the crystal's structure and ground state.", "The crystal lies 10 meV per atom above another structure of this formula, one built by analogy with a form of YPtF₇, in space group P2_1/c."]}, "run_times": {"this_property": ["r²SCAN single point with electric field gradients (18 atoms, 180 k-points): 8 s on 16 vCPUs (AMD EPYC).", "r²SCAN single point (18 atoms, 180 k-points): 13 s on 16 vCPUs (AMD EPYC).", "Together these used 5.6 vCPU-minutes."]}}